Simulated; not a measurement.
{"material": "Cmcm FeAl₆(001) on P6₃mc CdSe(10-10)", "family": "metals on semiconductors and insulators", "design": {"substrate": "CdSe", "film": "FeAl6", "fit": 1}, "method": "One abrupt interface between two stoichiometric slabs in vacuum, at 0 K, with the film strained to the substrate. Indices are on the axes of each space group's standard setting. Each crystal was relaxed beforehand in r²SCAN+rVV10 in VASP. The learned potential PET-MAD ranked its faces and endings, and with D3 chose the arrangement, and but for magnetic metals and some other magnets set the film's thinning and inner displacements and each slab's far face, which DFT holds as they are. r²SCAN+rVV10 in our DFT code (PAW, 480 eV, dipole correction) relaxed up to 6 Å on each side of the interface, and the same atoms of each slab alone, for up to three pairs of endings. The values are those of the pair with the highest work of separation less the cost of its two cuts, which is the potential's less what the bare slabs gain in DFT. Band edges are those of the unstrained bulk crystals in HSE06, plus any spin–orbit shift from r²SCAN in VASP, lined up by the atoms' potentials in each slab's middle, and followed to the interface along any field there.", "check_against_measurements": {"summary": "The barriers were compared with published measurements on 249 pairs, whatever face was measured and with a pair's two barriers related by its measured gap, and were 0.45 eV off for electrons and 0.53 for holes (root mean square), with the largest misses on wide gaps. Their differences between two substrates under one metal beat predicting none, though for electrons only narrowly without the gaps of over 5 eV, but those between two metals on one substrate didn't: they were 0.44 eV off against 0.38, though 70% of those measured at 0.2 eV or more had the right sign. The works were compared with those of 62 pairs, mostly from liquid drops on ceramics or glass and then raised by 28% (the median by which the solid metals' calculated surface energies exceed their liquids' measured surface tensions), and were 0.76 J/m² too high on average, most of all on nitrides, SiC and diamond, and their differences were worse than predicting none (1.04 against 0.54 J/m²). The dipole is unchecked. Where two metals' barriers were calculated to differ by 0.65 eV or more, the measured difference was typically a third of that, so a ranking of metals is the calculation's, and may not hold in real contacts. The 25 electron barriers that were calculated at 0.6 eV or less, with 1.5 eV or more for holes, were 0.5 eV too low on average. About a fifth of the library was added after this comparison: most of its magnets, ordered alloys and semimetals, every crystal of over 24 atoms, and those with Pr, Nd or a noble gas. Eleven electron barriers with those metals, seven of them Cr's, were then 0.77 eV off, or 0.43 without Cr on BN, which was 2.2 eV too low. Three more were stopped unfinished.", "properties": {"electron barrier": {"bar": "missed, with an error in a change of substrate of 0.63 eV, against a bar of 0.40 and 1.31 for predicting no change", "least_change_taken_as_resolved": "0.65 eV"}, "hole barrier": {"bar": "missed, with an error in a change of substrate of 0.80 eV, against a bar of 0.40 and 1.71 for predicting no change", "least_change_taken_as_resolved": "0.8 eV"}}, "failed": {"a barrier's change between two metals on one substrate": "an error of 0.44 eV, against a bar of 0.40 and 0.38 for predicting no change", "work of separation": "an error in a change of 1.04 J/m², against a bar of 0.45 and 0.54 for predicting no change"}}, "known_limit": "Against measurements of liquid metals on crystals with a gap, this method's works of separation did worse than predicting no change. They are those of ideal, clean faces, and can be many times the measured ones, above all on diamond, SiC and nitrides.", "warnings": ["Nothing tests how far the two crystals would react in time, or whether this interface could be grown. Other faces, endings or oxygen contents can give very different values."], "caution": "Some of these results are doubtful; see the notes after them.", "substrate": {"formula": "CdSe", "space_group": "P6_3mc", "lattice_lengths_A": [4.328, 4.328, 7.049], "face": "(10-10)", "cells_in_the_ending": 1, "outer_planes_before_relaxing": "CdSe, CdSe at 1.2 Å", "on_the_relaxed_bare_face": "each element's outermost atom lies at a depth of 0.0 Å for Se and 0.8 Å for Cd", "hse06_gap_eV": 1.46, "r2scan_rvv10_gap_without_spin_orbit_coupling_eV": 1.08, "spin_orbit_coupling_included": true, "bare_ionisation_energy_eV": 6.23, "bare_electron_affinity_eV": 4.77}, "film": {"formula": "FeAl6", "space_group": "Cmcm", "lattice_lengths_A": [7.368, 6.39, 8.665], "face": "(001)", "cells_in_the_ending": 1, "outer_planes_before_relaxing": "Al, FeAl₂ at 1.3 Å, Al at 2.6 Å", "on_the_relaxed_bare_face": "each element's outermost atom lies at a depth of 0.0 Å for Al and 1.4 Å for Fe", "note": "The lattice lengths are the unstrained crystal's, and the bare levels the strained film's.", "bare_work_function_eV": 4.47}, "fit": "4 cells of FeAl₆(001) on 3 of CdSe(10-10), with [100] along [0001], in 91.5 Å² and 156 atoms; the film is strained by +1.6% and −4.3% in the plane and +0.7% along its normal", "values": {"electron_barrier_eV": -0.3, "hole_barrier_eV": 1.76, "work_of_separation_J_per_m2": 0.98, "shortest_distance_across_A": 2.38, "interface_dipole_eV": 0.01}, "standard_errors": {"electron_barrier_eV": 0.3, "hole_barrier_eV": 0.3, "interface_dipole_eV": 0.3}, "definitions": {"electron_barrier_eV": "The substrate's conduction edge less the Fermi level.", "hole_barrier_eV": "The Fermi level less the substrate's valence edge.", "work_of_separation_J_per_m2": "The energy to part the interface into two relaxed slabs, with the film still strained.", "shortest_distance_across_A": "The shortest distance between an atom of the substrate and one of the film.", "interface_dipole_eV": "How far joining raises the film's levels against the substrate's, from where a common vacuum level puts them.", "standard_errors": "Rough allowances for tied endings, a field in a slab, charge in r²SCAN's bands or a semimetal's gap on the k-mesh. They aren't statistical, and leave out the method's own error."}, "search": ["the learned potential PET-MAD, with D3's dispersion, relaxed 48 placings of 3 pairs of endings, and has a work of separation of 1.12 J/m² for this one", "CdSe ends, before relaxing and in one cell of its face, in CdSe, CdSe at 1.2 Å", "FeAl₆ ends, before relaxing and in one cell of its face, in Al, FeAl₂ at 1.3 Å, Al at 2.6 Å"], "other_endings": ["in the same DFT with FeAl₆ ending in Al₂, Al at 0.9 Å, FeAl₂ at 2.2 Å, which ranks 0.17 J/m² behind: electron barrier −0.15 eV, hole barrier 1.60 eV, dipole −0.02 eV and work of separation 0.80 J/m², with a bare work function of 4.61 eV for FeAl₆ and Al–Se nearest across (its joined cell's furthest atom, of Al, moved 1.58 Å; less sure, for charge in r²SCAN's own bands, a negative barrier and a rearranged joined cell)", "in the same DFT with FeAl₆ ending in Al, Al₂ at 0.9 Å, Al at 1.7 Å, which ranks 0.20 J/m² behind: electron barrier −0.33 eV, hole barrier 1.79 eV, dipole −0.18 eV and work of separation 0.87 J/m², with a bare work function of 4.26 eV for FeAl₆ and Al–Se nearest across (its joined cell's furthest atom, of Cd, moved 1.04 Å; less sure, for charge in r²SCAN's own bands and a negative barrier)"], "bonding": "shortest distance across 2.38 Å (Al–Se, the film's atom first); contacts within 1.17 times their covalent radii and 0.7 Å of both atoms' shortest: Al–Se 3.3 per nm² at 2.38–2.42 Å, Fe–Cd 2.2 per nm² at 2.57–2.67 Å, Al–Cd 4.4 per nm² at 2.60–3.01 Å, Fe–Se 1.1 per nm² at 2.84 Å", "structure": {"cell_A": [[0.0, 7.049, 0.0], [-12.985, 0.0, 0.0], [0.0, 0.0, 48.0]], "symbols": "Cd Se Cd Se Cd Se Cd Se Cd Se Cd Se Cd Se Cd Se Cd Se Cd Se Cd Se Cd Se Cd Se Cd Se Cd Se Cd Se Cd Se Cd Se Cd Se Cd Se Cd Se Cd Se Cd Se Cd Se Cd Se Cd Se Cd Se Cd Se Cd Se Cd Se Cd Se Cd Se Cd Se Cd Se Cd Se Cd Se Al Al Al Fe Al Al Al Al Al Al Fe Al Al Al Al Al Al Fe Al Al Al Al Al Al Fe Al Al Al Al Al Al Fe Al Al Al Al Al Al Fe Al Al Al Al Al Al Fe Al Al Al Al Al Al Fe Al Al Al Al Al Al Fe Al Al Al Al Al Al Fe Al Al Al Al Al Al Fe Al Al Al Al Al Al Fe Al Al Al", "substrate_atoms": 72, "positions_from_the_learned_potential_A": [[-6.49, 6.54, 7.68], [-6.49, 4.15, 6.85], [-8.66, 3.52, 8.19], [-8.66, 0.8, 8.31], [-4.33, 7.0, 10.83], [-4.33, 4.35, 10.75], [-6.49, 3.52, 12.02], [-6.49, 0.87, 12.02], [-6.49, 7.05, 14.52], [-6.49, 4.39, 14.52], [-8.66, 3.52, 15.77], [-8.66, 0.87, 15.77], [-4.33, 7.05, 18.27], [-4.33, 4.39, 18.27], [-6.49, 3.52, 19.52], [-6.49, 0.87, 19.52], [-6.49, 7.05, 22.02], [-6.49, 4.39, 22.02], [-8.65, 3.24, 22.89], [-8.67, 0.72, 23.48], [-4.07, 0.03, 25.85], [-4.18, 4.48, 25.63], [-5.77, 4.17, 27.76], [-6.24, 1.4, 26.58], [-2.16, 6.54, 7.68], [-2.16, 4.15, 6.85], [-4.33, 3.52, 8.19], [-4.33, 0.8, 8.31], [-12.98, 7.0, 10.83], [-0.0, 4.35, 10.75], [-2.16, 3.52, 12.02], [-2.16, 0.87, 12.02], [-2.16, 7.05, 14.52], [-2.16, 4.39, 14.52], [-4.33, 3.52, 15.77], [-4.33, 0.87, 15.77], [-0.0, 7.05, 18.27], [-0.0, 4.39, 18.27], [-2.16, 3.52, 19.52], [-2.16, 0.87, 19.52], [-2.16, 7.05, 22.02], [-2.16, 4.39, 22.02], [-4.33, 3.46, 23.21], [-4.3, 0.84, 23.29], [-0.25, 7.04, 25.75], [-12.77, 4.47, 25.52], [-1.89, 3.58, 26.75], [-2.07, 0.92, 27.5], [-10.82, 6.54, 7.68], [-10.82, 4.15, 6.85], [-12.99, 3.52, 8.19], [-12.98, 0.8, 8.31], [-8.66, 7.0, 10.83], [-8.66, 4.35, 10.75], [-10.82, 3.52, 12.02], [-10.82, 0.87, 12.02], [-10.82, 7.05, 14.52], [-10.82, 4.39, 14.52], [-12.99, 3.52, 15.77], [-12.99, 0.87, 15.77], [-8.66, 7.05, 18.27], [-8.66, 4.39, 18.27], [-10.82, 3.52, 19.52], [-10.82, 0.87, 19.52], [-10.82, 7.05, 22.02], [-10.82, 4.39, 22.02], [-0.01, 3.42, 23.1], [-0.02, 0.82, 23.27], [-8.59, 0.16, 26.22], [-8.38, 4.62, 26.69], [-11.56, 3.78, 27.71], [-11.08, 1.07, 26.95], [-11.33, 2.77, 41.15], [-11.99, 5.19, 41.01], [-12.49, 0.65, 40.34], [-1.53, 0.7, 38.83], [-10.18, 6.44, 39.11], [-10.19, 1.98, 38.68], [-12.47, 0.73, 37.62], [-11.41, 5.55, 36.69], [-11.64, 3.07, 36.7], [-10.58, 0.82, 35.84], [-8.56, 0.84, 34.51], [-12.9, 2.12, 34.51], [-12.89, 6.6, 34.51], [-10.6, 0.82, 33.2], [-11.55, 3.1, 32.28], [-11.63, 5.6, 32.36], [-12.54, 0.86, 31.44], [-1.52, 0.76, 30.04], [-10.19, 6.77, 30.48], [-10.07, 2.28, 30.0], [-12.28, 0.33, 28.93], [-4.83, 2.77, 41.15], [-5.5, 5.19, 41.01], [-5.99, 0.65, 40.34], [-8.03, 0.7, 38.83], [-3.69, 6.44, 39.11], [-3.7, 1.98, 38.68], [-5.98, 0.73, 37.62], [-4.92, 5.55, 36.69], [-5.14, 3.07, 36.7], [-4.08, 0.82, 35.84], [-2.07, 0.84, 34.51], [-6.41, 2.12, 34.51], [-6.39, 6.6, 34.51], [-4.07, 0.84, 33.18], [-5.02, 3.13, 32.36], [-5.08, 5.62, 32.36], [-6.05, 0.9, 31.57], [-8.04, 0.84, 30.33], [-3.86, 6.64, 30.19], [-3.73, 2.15, 30.12], [-6.16, 1.01, 28.91], [-1.59, 6.3, 41.15], [-2.25, 1.67, 41.01], [-2.75, 4.17, 40.34], [-4.78, 4.22, 38.83], [-0.44, 2.92, 39.11], [-0.45, 5.5, 38.68], [-2.73, 4.25, 37.62], [-1.67, 2.02, 36.69], [-1.9, 6.59, 36.7], [-0.84, 4.34, 35.84], [-11.81, 4.36, 34.51], [-3.16, 5.65, 34.51], [-3.15, 3.08, 34.51], [-0.86, 4.35, 33.2], [-1.8, 6.66, 32.33], [-1.81, 2.09, 32.25], [-2.82, 4.39, 31.54], [-4.83, 4.36, 30.25], [-0.43, 2.97, 29.97], [-0.57, 5.53, 30.27], [-2.82, 4.51, 28.97], [-8.08, 6.3, 41.15], [-8.74, 1.67, 41.01], [-9.24, 4.17, 40.34], [-11.27, 4.22, 38.83], [-6.94, 2.92, 39.11], [-6.95, 5.5, 38.68], [-9.23, 4.25, 37.62], [-8.17, 2.02, 36.69], [-8.39, 6.59, 36.7], [-7.33, 4.34, 35.84], [-5.32, 4.36, 34.51], [-9.65, 5.65, 34.51], [-9.64, 3.08, 34.51], [-7.32, 4.33, 33.18], [-8.24, 6.64, 32.42], [-8.39, 2.09, 32.37], [-9.31, 4.41, 31.55], [-11.28, 4.48, 30.17], [-7.09, 3.13, 30.29], [-6.9, 5.72, 30.19], [-9.2, 4.85, 28.94]], "relaxed_positions_A": [[-6.49, 6.54, 7.68], [-6.49, 4.15, 6.85], [-8.66, 3.52, 8.19], [-8.66, 0.8, 8.31], [-4.33, 7.0, 10.83], [-4.33, 4.35, 10.75], [-6.49, 3.52, 12.02], [-6.49, 0.87, 12.02], [-6.49, 7.05, 14.52], [-6.49, 4.39, 14.52], [-8.66, 3.52, 15.77], [-8.66, 0.87, 15.77], [-4.33, 7.05, 18.27], [-4.33, 4.39, 18.27], [-6.49, 3.52, 19.52], [-6.49, 0.87, 19.52], [-6.49, 7.05, 22.02], [-6.49, 4.39, 22.02], [-8.66, 3.25, 22.96], [-8.68, 0.71, 23.47], [-4.12, 0.03, 25.81], [-4.2, 4.47, 25.62], [-5.77, 4.13, 27.79], [-6.3, 1.35, 26.57], [-2.16, 6.54, 7.68], [-2.16, 4.15, 6.85], [-4.33, 3.52, 8.19], [-4.33, 0.8, 8.31], [-12.98, 7.0, 10.83], [-0.0, 4.35, 10.75], [-2.16, 3.52, 12.02], [-2.16, 0.87, 12.02], [-2.16, 7.05, 14.52], [-2.16, 4.39, 14.52], [-4.33, 3.52, 15.77], [-4.33, 0.87, 15.77], [0.0, 7.05, 18.27], [0.0, 4.39, 18.27], [-2.16, 3.52, 19.52], [-2.16, 0.87, 19.52], [-2.16, 7.05, 22.02], [-2.16, 4.39, 22.02], [-4.33, 3.46, 23.23], [-4.31, 0.84, 23.25], [-0.27, 7.02, 25.67], [-12.75, 4.46, 25.53], [-1.91, 3.55, 26.75], [-2.09, 0.9, 27.31], [-10.82, 6.54, 7.68], [-10.82, 4.15, 6.85], [-12.99, 3.52, 8.19], [-12.98, 0.8, 8.31], [-8.66, 7.0, 10.83], [-8.66, 4.35, 10.75], [-10.82, 3.52, 12.02], [-10.82, 0.87, 12.02], [-10.82, 7.05, 14.52], [-10.82, 4.39, 14.52], [-12.99, 3.52, 15.77], [-12.99, 0.87, 15.77], [-8.66, 7.05, 18.27], [-8.66, 4.39, 18.27], [-10.82, 3.52, 19.52], [-10.82, 0.87, 19.52], [-10.82, 7.05, 22.02], [-10.82, 4.39, 22.02], [-0.02, 3.44, 23.14], [-0.01, 0.84, 23.2], [-8.64, 0.12, 26.32], [-8.39, 4.56, 26.66], [-11.55, 3.74, 27.75], [-11.12, 1.05, 26.92], [-11.32, 2.81, 41.2], [-11.98, 5.23, 41.05], [-12.48, 0.68, 40.39], [-1.53, 0.73, 38.88], [-10.18, 6.48, 39.16], [-10.19, 2.01, 38.73], [-12.46, 0.76, 37.67], [-11.4, 5.58, 36.73], [-11.63, 3.1, 36.75], [-10.57, 0.85, 35.89], [-8.56, 0.87, 34.56], [-12.89, 2.16, 34.56], [-12.88, 6.64, 34.55], [-10.6, 0.87, 33.24], [-11.55, 3.14, 32.31], [-11.6, 5.64, 32.38], [-12.51, 0.88, 31.45], [-1.53, 0.81, 30.09], [-10.16, 6.75, 30.38], [-10.04, 2.28, 30.08], [-12.34, 0.42, 28.91], [-4.83, 2.81, 41.2], [-5.49, 5.23, 41.05], [-5.99, 0.68, 40.39], [-8.02, 0.73, 38.88], [-3.68, 6.48, 39.16], [-3.69, 2.01, 38.73], [-5.97, 0.76, 37.67], [-4.91, 5.58, 36.73], [-5.14, 3.1, 36.75], [-4.08, 0.85, 35.89], [-2.06, 0.87, 34.56], [-6.4, 2.16, 34.56], [-6.39, 6.64, 34.55], [-4.07, 0.88, 33.22], [-5.04, 3.16, 32.38], [-5.05, 5.65, 32.39], [-6.03, 0.91, 31.61], [-8.02, 0.88, 30.36], [-3.84, 6.68, 30.21], [-3.72, 2.2, 30.13], [-6.12, 0.98, 28.91], [-1.58, 6.33, 41.2], [-2.24, 1.7, 41.05], [-2.74, 4.21, 40.39], [-4.77, 4.26, 38.88], [-0.44, 2.95, 39.16], [-0.45, 5.54, 38.73], [-2.73, 4.29, 37.67], [-1.67, 2.06, 36.73], [-1.89, 6.63, 36.75], [-0.83, 4.38, 35.89], [-11.8, 4.4, 34.56], [-3.15, 5.68, 34.56], [-3.14, 3.11, 34.55], [-0.86, 4.38, 33.26], [-1.8, 6.68, 32.35], [-1.79, 2.12, 32.29], [-2.78, 4.4, 31.54], [-4.83, 4.4, 30.27], [-0.44, 3.02, 29.99], [-0.52, 5.57, 30.27], [-2.79, 4.56, 28.97], [-8.07, 6.33, 41.2], [-8.74, 1.7, 41.05], [-9.23, 4.21, 40.39], [-11.26, 4.26, 38.88], [-6.93, 2.95, 39.16], [-6.94, 5.54, 38.73], [-9.22, 4.29, 37.67], [-8.16, 2.06, 36.73], [-8.38, 6.63, 36.75], [-7.32, 4.38, 35.89], [-5.31, 4.4, 34.56], [-9.64, 5.68, 34.56], [-9.63, 3.11, 34.55], [-7.34, 4.38, 33.25], [-8.26, 6.68, 32.43], [-8.35, 2.13, 32.41], [-9.27, 4.44, 31.55], [-11.24, 4.47, 30.2], [-7.04, 3.14, 30.28], [-6.9, 5.75, 30.22], [-9.17, 4.77, 28.92]], "largest_force_eV_per_A": 0.034}, "notes_on_the_results": {"warnings": ["The Fermi level has reached r²SCAN's own conduction band, whose carriers hold it back, so the barriers are less sure. The edges are read just behind the relaxed atoms.", "A negative barrier's size isn't reliable, since the edges were corrected after the charge had settled, and the k-mesh misses the band's extremum. It means that there is little or no barrier, and that the other is about the gap.", "The joined cell has rearranged, moving an atom of Cd in CdSe by 1.2 Å, and another search could end elsewhere.", "The crystals have begun to react or mix, and the values include that. These atoms have lost at least half of their shortest bonds to their own crystal, and are bonded to the other: 1 Se of CdSe (from Cd to Al)."]}, "run_times": ["structure search with the learned potential PET-MAD and D3 (156 atoms): 439 s on 16 vCPUs (AMD EPYC).", "r²SCAN+rVV10 potentials and edges of a bulk crystal in our DFT code (4 atoms): 6 s on 16 vCPUs (AMD EPYC).", "HSE06 band edges of a bulk crystal in our DFT code (4 atoms): 26 s on 16 vCPUs (Intel Xeon).", "r²SCAN+rVV10 relaxation of a slab in our DFT code, 7 runs (72 to 156 atoms): 35 to 647 s each on 16 vCPUs (AMD EPYC, Intel Xeon).", "r²SCAN+rVV10 single point of a slab in our DFT code, 3 runs (156 atoms): 372 to 581 s each on 60 vCPUs (AMD EPYC, Intel Xeon).", "r²SCAN+rVV10 single point of a slab in our DFT code, 4 runs (72 to 84 atoms): 61 to 200 s each on 16 vCPUs (AMD EPYC, Intel Xeon)."]}